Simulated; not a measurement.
{"subject": "a clean grain boundary", "material": "MoSi2 (C11b)", "boundary": "(338)[1-10] symmetric tilt boundary", "method": "Plane-wave PAW DFT in our DFT code, at 0 K, without vibrations or spin–orbit coupling. The cell is a periodic bicrystal of 126 atoms, with two equivalent boundaries about 13 Å apart. r²SCAN relaxed its atoms (to 0.01 eV/Å, from a shaken start in place of the program's test for saddles) and its third vector, with the other two held at r²SCAN's bulk lattice. The boundary's energy is the bicrystal's excess over the perfect crystal, on the same k-points in the plane. The work of separation is the energy to part one boundary into two faces in 2 times its repeat, so it has no plastic work and no larger reconstruction. The faces are as the cut leaves them, and may keep part of the boundary. They may also be rough, or rebuild within that repeat as they relax. r²SCAN relaxed the faces on a coarser mesh, and their energy is on one as fine as the bicrystal's. Wherever its k-points in the plane aren't the bicrystal's, the work counts from a further single point of the bicrystal on them. The values in PBEsol and RPBE are single points on r²SCAN's structures, scaled evenly to each method's own bulk volume. The bicrystal's mesh has 56 k-points, a Gaussian smearing of 0.15 eV is extrapolated to none, and the smooth cutoff's middle is 450 eV in r²SCAN, 450 eV in PBEsol and 450 eV in RPBE. The search for lower electronic states was on for these energies.", "search": "Potentials only proposed the structures. 1,618 trials, many with annealing, varied the grains' slide and the boundary's number of atoms, in repeats of up to 2 coincidence cells, at the crystal's own composition. Most ran on the learned potential NEP89, and the learned potential PET-MAD ranked the best. The first two searches, which were independent, ended on the same energy. r²SCAN relaxed 4 candidates, and this is the lowest that ended soundly, or the simplest within 0.003 J/m² plus 0.7% of it. The cut is the weakest that the potential found in 811 trials, in the boundary's own repeat and a larger one. It tried flat and wavy cuts, and others from annealing which side each atom goes to, on a fitted count of broken bonds.", "lab_check": "Our energies of conducting compounds' boundaries have no lab check, as we found no usable measurement.", "our_tests": "These are of samples from all our crystals. Of 62 boundaries searched again, about three times as long and from other seeds, 4 fell by 3 to 5% in energy and no other by over 1%. In 30, grains 1.7 times as thick changed the energy by 1.3% on average (at most 6.5%), and the excess volume by 0.03 Å (10% of its mean). Relaxing 13 again, with no symmetry and the program's own tolerances and test for saddles, left 12 within 0.5%, while one grain of the other transformed. On six, VASP's r²SCAN was within 3% of our DFT code's in the work of separation, and in the energy within 4%, or 0.003 J/m² for a twin of 0.02.", "doubts": ["Its work of separation is an upper bound, as a larger repeat or a further search may find a weaker cut."], "geometry": {"relation": "The upper grain is the lower one turned by 180° about the boundary's normal.", "disorientation_deg": 75, "lower_grain's_directions": {"x": "[1-10]", "y": "[44-3]"}, "r²SCAN_lattice_constants_A": [3.202, 3.202, 7.818], "in_series": ["symmetric tilt about [1-10], at 105° (the tilt angle, which is 0° on (001))"]}, "boundary_energy_J_m2": {"r²SCAN": 2.381, "PBEsol": 2.324, "RPBE": 2.106}, "work_of_separation_J_m2": {"r²SCAN": 2.93, "PBEsol": 3.37, "RPBE": 2.52}, "agreement": "The methods agree on the sign of the boundary's energy, and span 12% of r²SCAN's value. The methods agree on the sign of the work of separation, and span 29% of r²SCAN's value.", "r²SCAN_plain_faces": {"about": "r²SCAN relaxed the perfect crystal's slab, 14 Å thick or more and in its smallest repeat, at the flat cut on this plane that the potential found weakest. Where the grains' planes differ, it's the mean of their two slabs. The work to those faces is the work of that cleaving less the boundary's energy.", "work_of_cleaving_the_perfect_crystal_J_m2": 5.36, "work_of_separation_to_those_faces_J_m2": 2.98}, "r²SCAN_form": {"about": "A bond joins unlike atoms within 3.28 Å, so any between like atoms go uncounted. An atom is disturbed if its nearest shells, of twelve or more atoms, lie, as a root mean square, over a tenth of the shortest bond from their places in either grain. A hole's radius is the distance from its middle to the nearest nucleus. Counts are for one boundary.", "excess_volume_A3_per_A2": 0.4, "repeat_in_coincidence_cells": 1, "repeat's_area_A2": 67.1, "the_boundary's_plane_is": "a mirror", "disturbed_atoms_per_nm2": 35.8, "net_bonds_missing_per_nm2": 11.9, "bonds_cut_in_separation_per_nm2": 23.8, "shortest_distances_A": {"bicrystal": {"Mo–Mo": 2.49, "Mo–Si": 2.31, "Si–Si": 2.26}, "bulk": {"Mo–Mo": 3.2, "Mo–Si": 2.6, "Si–Si": 2.58}}, "roomiest_hole's_radius_A": {"bicrystal": 2.13, "bulk": 1.73}}, "r²SCAN_sites": {"about": "The 12 most disturbed of the boundary's unlike sites, and then the bulk's.", "columns": ["element", "height_over_the_boundary_A", "in_each_repeat", "bonds", "shortest_bond_A", "mean_bond_A", "voronoi_volume_A3", "bader_charge_e"], "rows": [["Si", 0.0, 1, 6, 2.74, 2.8, 16.7, -0.1], ["Si", 0.0, 1, 4, 2.31, 2.47, 13.2, -0.06], ["Si", 0.0, 1, 4, 2.65, 2.65, 15.5, -0.05], ["Mo", 0.0, 1, 8, 2.4, 2.51, 13.1, 0.07], ["Si", 0.0, 1, 4, 2.4, 2.53, 15.4, -0.05], ["Mo", 1.24, 2, 8, 2.51, 2.6, 13.8, 0.17], ["Mo", 0.0, 1, 12, 2.63, 2.84, 16.2, 0.43], ["Si", 1.13, 2, 4, 2.45, 2.52, 13.0, -0.14], ["Si", 1.18, 2, 4, 2.59, 2.73, 14.4, -0.14], ["Mo", 1.67, 2, 9, 2.54, 2.62, 14.1, 0.22], ["Si", 1.97, 2, 4, 2.54, 2.58, 14.3, -0.14], ["Si", 1.99, 2, 5, 2.51, 2.68, 15.3, -0.15], ["Mo", "bulk", null, 10, 2.6, 2.61, 13.3, 0.16], ["Si", "bulk", null, 5, 2.6, 2.61, 13.4, -0.08]]}, "r²SCAN_other_forms": [{"repeat_in_coincidence_cells": 1, "boundary_energy_J_m2": 2.385, "excess_volume_A3_per_A2": 0.48}, {"repeat_in_coincidence_cells": 1, "boundary_energy_J_m2": 2.443, "excess_volume_A3_per_A2": 0.42}], "r²SCAN_structure": {"about": "The relaxed bicrystal, in Cartesian Å. One boundary lies at z = 12.94, and the other at about 0.", "cell": [[4.528, 0.0, 0.0], [-2.264, 14.817, 0.0], [0.0, 0.0, 25.889]], "atoms": ["Si 1.13 9.18 0.00", "Si 3.40 0.93 0.00", "Si 1.13 4.17 0.00", "Si 1.13 11.61 0.00", "Mo -1.13 12.42 0.00", "Mo -1.13 7.84 0.00", "Si -1.13 14.71 1.13", "Si 1.13 6.62 1.18", "Mo 3.40 3.27 1.24", "Si -1.13 10.22 1.38", "Mo 1.13 13.68 1.67", "Si 1.13 2.31 1.97", "Si 3.40 5.66 1.99", "Mo 1.13 9.05 2.30", "Si -1.13 12.58 2.49", "Si 3.40 1.20 2.70", "Mo 1.13 4.68 2.89", "Si -1.13 8.10 3.04", "Si 1.13 11.51 3.22", "Mo 1.13 0.17 3.56", "Si 3.40 3.64 3.73", "Si 1.13 7.04 3.87", "Mo -1.13 10.49 4.04", "Si 1.13 13.96 4.28", "Si 1.13 2.57 4.51", "Mo 3.40 6.04 4.65", "Si 1.13 9.49 4.87", "Si -1.13 12.90 5.08", "Mo 3.40 1.56 5.31", "Si 1.13 5.00 5.45", "Si -1.13 8.42 5.67", "Mo 1.13 11.87 5.85", "Si 1.13 0.54 6.09", "Si 3.40 3.97 6.31", "Mo 1.13 7.41 6.47", "Si -1.13 10.85 6.64", "Si 1.13 14.28 6.85", "Mo 1.13 2.95 7.10", "Si 3.40 6.40 7.27", "Si 1.13 9.81 7.49", "Mo -1.13 13.26 7.64", "Si 3.40 1.91 7.86", "Si 1.13 5.33 8.07", "Mo -1.13 8.77 8.29", "Si 1.13 12.24 8.43", "Si 1.13 0.85 8.66", "Mo 3.40 4.33 8.91", "Si 1.13 7.77 9.07", "Si -1.13 11.18 9.22", "Mo 1.13 14.65 9.39", "Si 1.13 3.30 9.72", "Si 3.40 6.71 9.90", "Mo 1.13 10.14 10.05", "Si -1.13 13.62 10.24", "Si 3.40 2.23 10.45", "Mo 1.13 5.77 10.64", "Si -1.13 9.15 10.95", "Si 1.13 12.51 10.97", "Mo 1.13 1.13 11.28", "Si 3.40 4.60 11.56", "Mo -1.13 11.55 11.70", "Si 1.13 8.20 11.77", "Si 3.40 0.10 11.82", "Si 1.13 5.64 12.94", "Si -1.13 13.89 12.94", "Si 1.13 10.65 12.94", "Si 1.13 3.21 12.94", "Mo 3.40 2.40 12.94", "Mo 3.40 6.98 12.94", "Si 3.40 0.10 14.07", "Si 1.13 8.20 14.12", "Mo -1.13 11.55 14.19", "Si 3.40 4.60 14.33", "Mo 1.13 1.13 14.61", "Si 1.13 12.51 14.91", "Si -1.13 9.15 14.94", "Mo 1.13 5.77 15.25", "Si 3.40 2.23 15.44", "Si -1.13 13.62 15.65", "Mo 1.13 10.14 15.84", "Si 3.40 6.71 15.99", "Si 1.13 3.30 16.17", "Mo 1.13 14.65 16.50", "Si -1.13 11.18 16.67", "Si 1.13 7.77 16.82", "Mo 3.40 4.33 16.98", "Si 1.13 0.85 17.23", "Si 1.13 12.24 17.46", "Mo -1.13 8.77 17.60", "Si 1.13 5.33 17.82", "Si 3.40 1.91 18.03", "Mo -1.13 13.26 18.25", "Si 1.13 9.81 18.39", "Si 3.40 6.40 18.62", "Mo 1.13 2.95 18.79", "Si 1.13 14.28 19.04", "Si -1.13 10.85 19.25", "Mo 1.13 7.41 19.42", "Si 3.40 3.97 19.58", "Si 1.13 0.54 19.80", "Mo 1.13 11.87 20.04", "Si -1.13 8.42 20.22", "Si 1.13 5.00 20.44", "Mo 3.40 1.56 20.58", "Si -1.13 12.90 20.81", "Si 1.13 9.49 21.02", "Mo 3.40 6.04 21.24", "Si 1.13 2.57 21.38", "Si 1.13 13.96 21.61", "Mo -1.13 10.49 21.85", "Si 1.13 7.04 22.02", "Si 3.40 3.64 22.16", "Mo 1.13 0.17 22.33", "Si 1.13 11.51 22.67", "Si -1.13 8.10 22.85", "Mo 1.13 4.68 23.00", "Si 3.40 1.20 23.19", "Si -1.13 12.58 23.39", "Mo 1.13 9.05 23.59", "Si 3.40 5.66 23.89", "Si 1.13 2.31 23.92", "Mo 1.13 13.68 24.22", "Si -1.13 10.22 24.51", "Mo 3.40 3.27 24.64", "Si 1.13 6.62 24.71", "Si -1.13 14.71 24.76"]}, "run_times": ["search for the boundary's low forms, on the learned potential NEP89 (in LAMMPS) and the learned potential PET-MAD, 2 runs: 1,294 to 1,338 s each on 16 vCPUs (AMD EPYC, Intel Xeon).", "r²SCAN relaxation of the bulk, in our DFT code (3 atoms): 138 s on 16 vCPUs (AMD EPYC).", "r²SCAN relaxation of one form of the boundary, with single points of it and of the perfect crystal, in our DFT code, 3 runs (126 atoms): 352 to 824 s each on 16 vCPUs (AMD EPYC).", "r²SCAN relaxation of one form of the boundary, with single points of it and of the perfect crystal, in our DFT code (246 atoms): 690 s on 32 vCPUs (AMD EPYC).", "r²SCAN single points of the bicrystal and the perfect crystal, in our DFT code, 3 runs (126 atoms): 792 to 926 s each on 32 vCPUs (AMD EPYC, Intel Xeon).", "search for the weakest cut, on the learned potential PET-MAD, 2 runs (126 to 252 atoms): 135 to 248 s each on 16 vCPUs (AMD EPYC, Intel Xeon).", "r²SCAN relaxation and single point of the cleaved cell, in our DFT code, 2 runs (126 atoms): 2,202 to 3,410 s each on 32 vCPUs (AMD EPYC).", "search for the weakest cut, by annealing on broken bonds and then on the learned potential PET-MAD, 2 runs (126 to 252 atoms): 214 to 505 s each on 16 vCPUs (Intel Xeon).", "r²SCAN relaxation and single point of the cleaved cell, in our DFT code, 2 runs (72 to 252 atoms): 42 to 184 s each on one H100.", "r²SCAN single point of the bicrystal, on the k-points of its wider cleaved cell, in our DFT code (126 atoms): 43 s on one H100.", "PBEsol relaxation of the bulk, in our DFT code (3 atoms): 99 s on 16 vCPUs (AMD EPYC).", "PBEsol single points of the bicrystal and the perfect crystal, in our DFT code (126 atoms): 568 s on 16 vCPUs (AMD EPYC).", "PBEsol single point of the cleaved cell, in our DFT code (252 atoms): 41 s on one H100.", "PBEsol single point of the bicrystal, on the k-points of its wider cleaved cell, in our DFT code (126 atoms): 20 s on one H100.", "RPBE relaxation of the bulk, in our DFT code (3 atoms): 151 s on 16 vCPUs (AMD EPYC).", "RPBE single points of the bicrystal and the perfect crystal, in our DFT code (126 atoms): 687 s on 16 vCPUs (Intel Xeon).", "RPBE single point of the cleaved cell, in our DFT code (252 atoms): 48 s on one H100.", "RPBE single point of the bicrystal, on the k-points of its wider cleaved cell, in our DFT code (126 atoms): 25 s on one H100.", "search for the perfect crystal's weakest flat cut, on the learned potential PET-MAD (72 atoms): 41 s on 8 vCPUs (AMD EPYC)."]}